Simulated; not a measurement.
{"material": "P-43n Ag₃PO₄(110) on Fm-3m SrF₂(110)", "family": "junctions of semiconductors and insulators", "design": {"substrate": "SrF2", "film": "Ag3PO4", "fit": 1}, "method": "One abrupt interface between two stoichiometric slabs in vacuum, at 0 K, with the film strained to the substrate. Indices are on the axes of each space group's standard setting. Each crystal was relaxed beforehand in r²SCAN+rVV10 in VASP. The learned potential PET-MAD ranked its faces and endings, and with D3 chose the arrangement, and but for magnetic metals and some other magnets set the film's thinning and inner displacements and each slab's far face, which DFT holds as they are. r²SCAN+rVV10 in our DFT code (PAW, 480 eV, dipole correction) relaxed up to 6 Å on each side of the interface, and the same atoms of each slab alone, for up to three pairs of endings. The values are those of the pair with the highest work of separation less the cost of its two cuts, which is the potential's less what the bare slabs gain in DFT. Band edges are those of the unstrained bulk crystals in HSE06, plus any spin–orbit shift from r²SCAN in VASP, lined up by the atoms' potentials in each slab's middle, and followed to the interface along any field there.", "check_against_measurements": {"summary": "The valence offsets were compared with published measurements on 103 pairs, whatever face was measured, and the conduction offsets on 40, many of them derived from measured gaps. They were 0.91 and 0.93 eV off (root mean square). Half of the valence offsets were within 0.38 eV, but 19 missed by over 1 eV, and the worst by 3.9 eV. Sorted afterwards, those with a face that is said to be made neutral by a partly filled plane, or with a warning of a field, did no better than predicting no change, and those with a gap of over 6 eV were about 1.2 eV off. The work and the dipole are unchecked. About a fifth of the library was added after this comparison: most of its magnets, ordered alloys and semimetals, every crystal of over 24 atoms, and those with Pr, Nd or a noble gas.", "properties": {"valence offset": {"bar": "missed, with a mean error in a change of 0.92 eV, against a bar of 0.35 and 1.76 for predicting no change", "least_change_taken_as_resolved": "0.95 eV"}, "conduction offset": {"bar": "missed, with a mean error in a change of 0.70 eV, against a bar of 0.35 and 1.42 for predicting no change", "least_change_taken_as_resolved": "0.95 eV"}}}, "known_limit": "Our DFT code often warns that a k-mesh, which is shifted off Γ, lacks the crystal's symmetry. For 107 bulk crystals with that warning, the HSE06 gaps were within 0.1 eV of VASP's. Its effect on the slabs is untested.", "warnings": ["Nothing tests how far the two crystals would react in time, or whether this interface could be grown. Other faces, endings or oxygen contents can give very different values."], "caution": "Some of these results are doubtful; see the notes after them.", "substrate": {"formula": "SrF2", "space_group": "Fm-3m", "lattice_lengths_A": [5.774, 5.774, 5.774], "face": "(110)", "cells_in_the_ending": 1, "outer_planes_before_relaxing": "SrF₂, SrF₂ at 2.0 Å", "on_the_relaxed_bare_face": "each element's outermost atom lies at a depth of 0.0 Å for F and 0.1 Å for Sr", "hse06_gap_eV": 9.07, "r2scan_rvv10_gap_without_spin_orbit_coupling_eV": 7.5, "spin_orbit_coupling_included": true, "bare_ionisation_energy_eV": 8.58, "bare_electron_affinity_eV": -0.49}, "film": {"formula": "Ag3PO4", "space_group": "P-43n", "lattice_lengths_A": [5.982, 5.982, 5.982], "face": "(110)", "cells_in_the_ending": 1, "outer_planes_before_relaxing": "Ag, Ag₂O₂ at 1.0 Å, P₂O₄ at 2.1 Å (the cut goes through a plane of Ag₂, and leaves it partly filled, with Ag)", "on_the_relaxed_bare_face": "each element's outermost atom lies at a depth of 0.0 Å for Ag, 0.2 Å for O and 1.4 Å for P", "note": "The lattice lengths are the unstrained crystal's, and the bare levels the strained film's.", "hse06_gap_eV": 1.77, "r2scan_rvv10_gap_without_spin_orbit_coupling_eV": 0.56, "spin_orbit_coupling_included": true, "bare_ionisation_energy_eV": 6.2, "bare_electron_affinity_eV": 4.43}, "fit": "1 cell of Ag₃PO₄(110) on 2 of SrF₂(110), with [001] along [001], in 47.1 Å² and 150 atoms; the film is strained by −3.5% and −3.5% in the plane and +5.5% along its normal", "values": {"valence_offset_eV": 3.86, "conduction_offset_eV": -3.45, "work_of_separation_J_per_m2": 0.85, "shortest_distance_across_A": 2.26, "interface_dipole_eV": 1.47, "alignment": "straddling (type I), with the lower conduction edge in Ag₃PO₄ and the higher valence edge in Ag₃PO₄"}, "standard_errors": {}, "definitions": {"valence_offset_eV": "The film's valence edge less the substrate's.", "conduction_offset_eV": "The film's conduction edge less the substrate's.", "work_of_separation_J_per_m2": "The energy to part the interface into two relaxed slabs, with the film still strained.", "shortest_distance_across_A": "The shortest distance between an atom of the substrate and one of the film.", "interface_dipole_eV": "How far joining raises the film's levels against the substrate's, from where a common vacuum level puts them."}, "search": ["the learned potential PET-MAD, with D3's dispersion, relaxed 32 placings, and has a work of separation of 0.89 J/m² for this one", "SrF₂ ends, before relaxing and in one cell of its face, in SrF₂, SrF₂ at 2.0 Å", "Ag₃PO₄ ends, before relaxing and in one cell of its face, in Ag, Ag₂O₂ at 1.0 Å, P₂O₄ at 2.1 Å (the cut goes through a plane of Ag₂, and leaves it partly filled, with Ag)"], "other_endings": [], "bonding": "shortest distance across 2.26 Å (Ag–F, the film's atom first); contacts within 1.17 times their covalent radii and 0.7 Å of both atoms' shortest: Ag–F 4.2 per nm² at 2.26–2.36 Å, O–Sr 4.2 per nm² at 2.50–2.60 Å", "structure": {"cell_A": [[0.0, 5.774, 0.0], [-8.165, 0.0, 0.0], [0.0, 0.0, 57.6]], "symbols": "Sr F F Sr F F Sr F F Sr F F Sr F F Sr F F Sr F F Sr F F Sr F F Sr F F Sr F F Sr F F Sr F F Sr F F Sr F F Sr F F Sr F F Sr F F Ag O O Ag Ag P P O O O O Ag Ag O O Ag Ag O O Ag Ag P P O O O O Ag Ag O O Ag Ag O O Ag Ag P P O O O O Ag Ag O O Ag Ag O O Ag Ag P P O O O O Ag Ag O O Ag Ag O O Ag Ag P P O O O O Ag Ag O O Ag Ag O O Ag Ag P P O O O O Ag Ag O O Ag", "substrate_atoms": 54, "positions_from_the_learned_potential_A": [[-4.08, 5.77, 7.08], [-2.04, 1.35, 6.96], [-2.04, 4.42, 6.95], [-2.04, 2.89, 8.91], [-4.08, 4.33, 8.99], [-4.08, 1.45, 8.99], [-4.08, 0.0, 11.03], [-2.04, 1.45, 11.0], [-2.04, 4.33, 11.0], [-2.04, 2.89, 13.05], [-4.08, 4.33, 13.05], [-4.08, 1.44, 13.05], [-4.08, 0.0, 15.09], [-2.04, 1.44, 15.09], [-2.04, 4.33, 15.09], [-2.04, 2.89, 17.14], [-4.08, 4.33, 17.14], [-4.08, 1.44, 17.14], [-4.09, 0.01, 19.16], [-2.03, 1.44, 19.18], [-2.04, 4.33, 19.18], [-2.03, 2.89, 21.21], [-4.09, 4.29, 21.2], [-4.08, 1.43, 21.2], [-4.1, 5.67, 23.17], [-2.12, 1.38, 23.22], [-1.98, 4.37, 23.19], [-0.0, 5.77, 7.08], [-6.12, 1.35, 6.96], [-6.12, 4.42, 6.95], [-6.13, 2.89, 8.91], [-8.16, 4.33, 8.99], [-8.16, 1.45, 8.99], [-0.0, 0.0, 11.03], [-6.12, 1.45, 11.0], [-6.12, 4.33, 11.0], [-6.12, 2.89, 13.05], [0.0, 4.33, 13.05], [0.0, 1.44, 13.05], [0.0, 0.0, 15.09], [-6.12, 1.44, 15.09], [-6.12, 4.33, 15.09], [-6.12, 2.89, 17.14], [0.0, 4.33, 17.14], [0.0, 1.44, 17.14], [-8.16, 5.77, 19.18], [-6.14, 1.45, 19.19], [-6.12, 4.33, 19.19], [-6.14, 2.89, 21.26], [-8.15, 4.35, 21.22], [-0.0, 1.45, 21.26], [-0.0, 0.06, 23.27], [-6.05, 1.38, 23.24], [-6.19, 4.33, 23.3], [-1.58, 2.39, 50.65], [-3.8, 1.83, 50.33], [-0.15, 4.22, 50.45], [-7.15, 2.43, 49.88], [-4.62, 5.62, 50.02], [-4.07, 2.68, 49.07], [-0.07, 5.25, 49.31], [-1.32, 0.38, 49.29], [-6.96, 0.34, 49.46], [-5.24, 3.66, 49.31], [-2.83, 3.49, 48.68], [-2.94, 5.66, 47.72], [-1.12, 2.36, 47.74], [-4.44, 1.73, 47.88], [-8.12, 4.5, 47.93], [-6.38, 1.45, 47.02], [-6.13, 4.36, 46.95], [-0.1, 1.51, 45.9], [-4.09, 4.44, 45.94], [-3.27, 2.3, 45.8], [-0.93, 5.15, 45.83], [-0.05, 2.42, 44.64], [-4.14, 5.3, 44.64], [-5.4, 0.42, 44.71], [-2.87, 0.41, 44.58], [-1.32, 3.31, 44.58], [-6.95, 3.3, 44.7], [-7.22, 5.23, 43.45], [-5.12, 2.34, 43.46], [-0.02, 1.54, 43.37], [-4.18, 4.43, 43.37], [-2.1, 0.93, 42.41], [-2.1, 3.82, 42.41], [-4.17, 1.54, 41.45], [-0.02, 4.42, 41.45], [-7.21, 2.34, 41.37], [-5.13, 5.23, 41.36], [-4.14, 2.42, 40.17], [-0.06, 5.3, 40.18], [-1.32, 0.42, 40.24], [-6.95, 0.41, 40.12], [-5.4, 3.31, 40.11], [-2.87, 3.3, 40.24], [-3.13, 5.23, 38.99], [-1.04, 2.34, 39.0], [-4.1, 1.54, 38.9], [-0.09, 4.43, 38.9], [-6.18, 0.93, 37.95], [-6.18, 3.82, 37.94], [-0.09, 1.54, 36.98], [-4.1, 4.42, 36.99], [-3.12, 2.34, 36.91], [-1.05, 5.23, 36.89], [-0.05, 2.42, 35.71], [-4.14, 5.3, 35.71], [-5.4, 0.42, 35.78], [-2.87, 0.41, 35.65], [-1.32, 3.31, 35.65], [-6.95, 3.3, 35.77], [-7.22, 5.23, 34.52], [-5.12, 2.34, 34.54], [-0.02, 1.54, 34.44], [-4.18, 4.43, 34.44], [-2.1, 0.93, 33.48], [-2.1, 3.82, 33.48], [-4.17, 1.54, 32.52], [-0.02, 4.42, 32.52], [-7.21, 2.34, 32.44], [-5.13, 5.23, 32.43], [-4.14, 2.42, 31.25], [-0.06, 5.3, 31.25], [-1.32, 0.42, 31.31], [-6.95, 0.41, 31.19], [-5.4, 3.31, 31.18], [-2.87, 3.3, 31.31], [-3.29, 5.22, 30.16], [-1.29, 2.29, 29.82], [-4.09, 1.55, 29.96], [-0.07, 4.39, 29.99], [-6.12, 1.35, 28.97], [-6.17, 4.26, 29.05], [-0.04, 1.46, 28.1], [-4.22, 4.5, 27.97], [-3.36, 2.44, 27.72], [-1.27, 5.05, 28.2], [-8.14, 2.26, 26.76], [-4.02, 5.44, 26.72], [-5.16, 0.7, 26.66], [-2.68, 0.42, 26.88], [-1.17, 3.21, 26.65], [-6.84, 3.12, 26.83], [-7.18, 5.21, 26.43], [-5.37, 2.62, 25.11], [-8.08, 1.28, 25.57], [-4.02, 4.59, 25.43], [-2.6, 2.76, 24.95]], "relaxed_positions_A": [[-4.08, 5.77, 7.08], [-2.04, 1.35, 6.96], [-2.04, 4.42, 6.95], [-2.04, 2.89, 8.91], [-4.08, 4.33, 8.99], [-4.08, 1.45, 8.99], [-4.08, 0.0, 11.03], [-2.04, 1.45, 11.0], [-2.04, 4.33, 11.0], [-2.04, 2.89, 13.05], [-4.08, 4.33, 13.05], [-4.08, 1.44, 13.05], [-4.08, 0.0, 15.09], [-2.04, 1.44, 15.09], [-2.04, 4.33, 15.09], [-2.04, 2.89, 17.14], [-4.08, 4.33, 17.14], [-4.08, 1.44, 17.14], [-4.09, 0.01, 19.16], [-2.03, 1.44, 19.17], [-2.05, 4.33, 19.17], [-2.03, 2.89, 21.2], [-4.1, 4.3, 21.19], [-4.08, 1.44, 21.19], [-4.1, 5.69, 23.16], [-2.12, 1.39, 23.22], [-1.99, 4.38, 23.17], [-0.0, 5.77, 7.08], [-6.12, 1.35, 6.96], [-6.12, 4.42, 6.95], [-6.13, 2.89, 8.91], [-8.16, 4.33, 8.99], [-8.16, 1.45, 8.99], [-0.0, 0.0, 11.03], [-6.12, 1.45, 11.0], [-6.12, 4.33, 11.0], [-6.12, 2.89, 13.05], [0.0, 4.33, 13.05], [0.0, 1.44, 13.05], [0.0, 0.0, 15.09], [-6.12, 1.44, 15.09], [-6.12, 4.33, 15.09], [-6.12, 2.89, 17.14], [0.0, 4.33, 17.14], [0.0, 1.44, 17.14], [-8.16, 5.77, 19.17], [-6.14, 1.45, 19.19], [-6.12, 4.33, 19.18], [-6.14, 2.89, 21.25], [-8.16, 4.36, 21.21], [-0.01, 1.45, 21.25], [-0.01, 0.07, 23.27], [-6.05, 1.39, 23.23], [-6.19, 4.34, 23.29], [-1.59, 2.36, 50.63], [-3.81, 1.8, 50.31], [-0.16, 4.18, 50.43], [-7.16, 2.4, 49.86], [-4.63, 5.58, 50.0], [-4.08, 2.65, 49.05], [-0.07, 5.21, 49.29], [-1.32, 0.34, 49.27], [-6.97, 0.31, 49.44], [-5.25, 3.62, 49.29], [-2.83, 3.46, 48.66], [-2.95, 5.62, 47.7], [-1.13, 2.32, 47.72], [-4.44, 1.7, 47.86], [-8.13, 4.47, 47.91], [-6.39, 1.41, 47.0], [-6.13, 4.32, 46.93], [-0.11, 1.47, 45.88], [-4.1, 4.4, 45.92], [-3.28, 2.27, 45.78], [-0.94, 5.11, 45.81], [-0.06, 2.38, 44.62], [-4.15, 5.27, 44.62], [-5.41, 0.38, 44.69], [-2.88, 0.38, 44.56], [-1.33, 3.27, 44.55], [-6.96, 3.26, 44.68], [-7.22, 5.19, 43.43], [-5.13, 2.3, 43.44], [-0.02, 1.5, 43.35], [-4.18, 4.39, 43.35], [-2.1, 0.89, 42.39], [-2.11, 3.78, 42.39], [-4.18, 1.5, 41.43], [-0.02, 4.39, 41.43], [-7.21, 2.3, 41.35], [-5.14, 5.19, 41.34], [-4.14, 2.38, 40.15], [-0.06, 5.27, 40.16], [-1.33, 0.38, 40.22], [-6.96, 0.38, 40.1], [-5.41, 3.27, 40.09], [-2.88, 3.26, 40.22], [-3.14, 5.19, 38.97], [-1.05, 2.3, 38.98], [-4.1, 1.5, 38.88], [-0.1, 4.39, 38.88], [-6.19, 0.89, 37.93], [-6.19, 3.78, 37.92], [-0.1, 1.5, 36.96], [-4.11, 4.39, 36.97], [-3.13, 2.3, 36.89], [-1.06, 5.19, 36.87], [-0.06, 2.38, 35.69], [-4.15, 5.27, 35.69], [-5.41, 0.38, 35.76], [-2.88, 0.38, 35.63], [-1.33, 3.27, 35.63], [-6.96, 3.26, 35.75], [-7.22, 5.19, 34.5], [-5.13, 2.3, 34.52], [-0.02, 1.5, 34.42], [-4.18, 4.39, 34.42], [-2.1, 0.89, 33.46], [-2.11, 3.78, 33.46], [-4.18, 1.5, 32.5], [-0.02, 4.39, 32.5], [-7.21, 2.3, 32.42], [-5.14, 5.19, 32.41], [-4.14, 2.38, 31.23], [-0.06, 5.27, 31.23], [-1.33, 0.38, 31.29], [-6.96, 0.38, 31.17], [-5.41, 3.27, 31.16], [-2.88, 3.26, 31.29], [-3.28, 5.18, 30.13], [-1.25, 2.26, 29.84], [-4.09, 1.51, 29.94], [-0.08, 4.36, 29.97], [-6.12, 1.28, 28.96], [-6.17, 4.19, 29.03], [-0.02, 1.46, 28.09], [-4.23, 4.51, 27.94], [-3.32, 2.45, 27.75], [-1.24, 5.06, 28.18], [-8.14, 2.27, 26.75], [-4.01, 5.45, 26.7], [-5.14, 0.73, 26.63], [-2.67, 0.4, 26.86], [-1.19, 3.2, 26.65], [-6.86, 3.14, 26.82], [-7.14, 5.23, 26.39], [-5.36, 2.63, 25.11], [-8.07, 1.3, 25.56], [-4.03, 4.6, 25.41], [-2.6, 2.78, 24.94]], "largest_force_eV_per_A": 0.07}, "notes_on_the_results": {"warnings": ["Ag₃PO₄'s bare levels, and so the dipole, are those of its partly filled plane, and may be far from a real surface's. So may the line-up, where the crystals hardly bond.", "Alone, the slab of Ag₃PO₄ has rearranged, moving an atom of Ag by 1.7 Å. Its bare levels are that slab's, and the work is measured against it."]}, "run_times": ["structure search with the learned potential PET-MAD and D3 (150 atoms): 585 s on 16 vCPUs (AMD EPYC).", "r²SCAN+rVV10 potentials and edges of a bulk crystal in our DFT code, 2 runs (3 to 16 atoms): 8 to 12 s each on 16 vCPUs (Intel Xeon).", "HSE06 band edges of a bulk crystal in our DFT code, 2 runs (3 to 16 atoms): 9 to 15 s each on 16 vCPUs (AMD EPYC, Intel Xeon).", "r²SCAN+rVV10 relaxation of a slab in our DFT code, 3 runs (54 to 150 atoms): 24 to 354 s each on 16 vCPUs (AMD EPYC).", "r²SCAN+rVV10 single point of a slab in our DFT code, 3 runs (54 to 150 atoms): 32 to 240 s each on 16 vCPUs (AMD EPYC, Intel Xeon)."]}